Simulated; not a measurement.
{"material": "Pnma ScAlO₃(100) on Amm2 BaTiO₃(010)", "family": "junctions of semiconductors and insulators", "design": {"substrate": "BaTiO3 Amm2", "film": "ScAlO3", "fit": 1}, "method": "One abrupt interface between two stoichiometric slabs in vacuum, at 0 K, with the film strained to the substrate. Indices are on the axes of each space group's standard setting. Each crystal was relaxed beforehand in r²SCAN+rVV10 in VASP. The learned potential PET-MAD ranked its faces and endings, and with D3 chose the arrangement, and but for magnetic metals and some other magnets set the film's thinning and inner displacements and each slab's far face, which DFT holds as they are. r²SCAN+rVV10 in our DFT code (PAW, 480 eV, dipole correction) relaxed up to 6 Å on each side of the interface, and the same atoms of each slab alone, for up to three pairs of endings. The values are those of the pair with the highest work of separation less the cost of its two cuts, which is the potential's less what the bare slabs gain in DFT. Band edges are those of the unstrained bulk crystals in HSE06, plus any spin–orbit shift from r²SCAN in VASP, lined up by the atoms' potentials in each slab's middle, and followed to the interface along any field there.", "check_against_measurements": {"summary": "The valence offsets were compared with published measurements on 103 pairs, whatever face was measured, and the conduction offsets on 40, many of them derived from measured gaps. They were 0.91 and 0.93 eV off (root mean square). Half of the valence offsets were within 0.38 eV, but 19 missed by over 1 eV, and the worst by 3.9 eV. Sorted afterwards, those with a face that is said to be made neutral by a partly filled plane, or with a warning of a field, did no better than predicting no change, and those with a gap of over 6 eV were about 1.2 eV off. The work and the dipole are unchecked. About a fifth of the library was added after this comparison: most of its magnets, ordered alloys and semimetals, every crystal of over 24 atoms, and those with Pr, Nd or a noble gas.", "properties": {"valence offset": {"bar": "missed, with a mean error in a change of 0.92 eV, against a bar of 0.35 and 1.76 for predicting no change", "least_change_taken_as_resolved": "0.95 eV"}, "conduction offset": {"bar": "missed, with a mean error in a change of 0.70 eV, against a bar of 0.35 and 1.42 for predicting no change", "least_change_taken_as_resolved": "0.95 eV"}}}, "warnings": ["Nothing tests how far the two crystals would react in time, or whether this interface could be grown. Other faces, endings or oxygen contents can give very different values."], "caution": "Some of these results are doubtful; see the notes after them.", "substrate": {"formula": "BaTiO3", "space_group": "Amm2", "lattice_lengths_A": [3.972, 5.668, 5.683], "face": "(010)", "cells_in_the_ending": 1, "outer_planes_before_relaxing": "O, BaTiO at 1.4 Å, O₂ at 2.8 Å (the cut goes through a plane of O₂, and leaves it partly filled, with O)", "on_the_relaxed_bare_face": "each element's outermost atom lies at a depth of 0.0 Å for O, 1.1 Å for Ba and 1.2 Å for Ti", "hse06_gap_eV": 3.52, "r2scan_rvv10_gap_without_spin_orbit_coupling_eV": 2.44, "spin_orbit_coupling_included": true, "bare_ionisation_energy_eV": 6.99, "bare_electron_affinity_eV": 3.47}, "film": {"formula": "ScAlO3", "space_group": "Pnma", "lattice_lengths_A": [5.224, 7.183, 4.926], "face": "(100)", "cells_in_the_ending": 1, "outer_planes_before_relaxing": "O₂, ScO at 0.7 Å, Al₂O at 1.1 Å, Sc at 1.4 Å", "on_the_relaxed_bare_face": "each element's outermost atom lies at a depth of 0.0 Å for O, 0.5 Å for Sc and 0.9 Å for Al", "note": "The lattice lengths are the unstrained crystal's, and the bare levels the strained film's.", "hse06_gap_eV": 6.54, "r2scan_rvv10_gap_without_spin_orbit_coupling_eV": 5.15, "spin_orbit_coupling_included": false, "bare_ionisation_energy_eV": 7.94, "bare_electron_affinity_eV": 1.4}, "fit": "2 cells of ScAlO₃(100) on 3 of BaTiO₃(010), with [010] along [10-1], in 67.7 Å² and 245 atoms; the film is strained by −0.8% and −3.6% in the plane and +1.7% along its normal", "values": {"valence_offset_eV": -0.39, "conduction_offset_eV": 2.63, "work_of_separation_J_per_m2": 1.65, "shortest_distance_across_A": 1.89, "interface_dipole_eV": 0.55, "alignment": "straddling (type I), with the lower conduction edge in BaTiO₃ and the higher valence edge in BaTiO₃"}, "standard_errors": {}, "definitions": {"valence_offset_eV": "The film's valence edge less the substrate's.", "conduction_offset_eV": "The film's conduction edge less the substrate's.", "work_of_separation_J_per_m2": "The energy to part the interface into two relaxed slabs, with the film still strained.", "shortest_distance_across_A": "The shortest distance between an atom of the substrate and one of the film.", "interface_dipole_eV": "How far joining raises the film's levels against the substrate's, from where a common vacuum level puts them."}, "search": ["the learned potential PET-MAD, with D3's dispersion, relaxed 32 placings, and has a work of separation of 1.79 J/m² for this one", "BaTiO₃ ends, before relaxing and in one cell of its face, in O, BaTiO at 1.4 Å, O₂ at 2.8 Å (the cut goes through a plane of O₂, and leaves it partly filled, with O)", "ScAlO₃ ends, before relaxing and in one cell of its face, in O₂, ScO at 0.7 Å, Al₂O at 1.1 Å, Sc at 1.4 Å"], "other_endings": [], "bonding": "shortest distance across 1.89 Å (Al–O, the film's atom first); contacts within 1.17 times their covalent radii and 0.7 Å of both atoms' shortest: Al–O 1.5 per nm² at 1.89 Å, Sc–O 3.0 per nm² at 1.96–1.97 Å, O–Ti 1.5 per nm² at 2.00 Å, O–Ba 7.4 per nm² at 2.54–3.28 Å, Al–Ba 3.0 per nm² at 3.51–3.52 Å", "structure": {"cell_A": [[3.972, 5.683, 0.0], [-7.943, 5.683, 0.0], [0.0, 0.0, 51.2]], "symbols": "O Ba Ti O O O Ba Ti O O O Ba Ti O O O Ba Ti O O O Ba Ti O O O Ba Ti O O O Ba Ti O O O Ba Ti O O O Ba Ti O O O Ba Ti O O O Ba Ti O O O Ba Ti O O O Ba Ti O O O Ba Ti O O O Ba Ti O O O Ba Ti O O O Ba Ti O O O Ba Ti O O O Ba Ti O O O Ba Ti O O O Ba Ti O O O O Sc O Al Al O Sc O O O O Sc O Al Al O Sc O O O O Sc O Al Al O Sc O O O O Sc O Al Al O Sc O O O O Sc O Al Al O Sc O O O O Sc O Al Al O Sc O O O O Sc O Al Al O Sc O O O O Sc O Al Al O Sc O O O O Sc O Al Al O Sc O O O O Sc O Al Al O Sc O O O O Sc O Al Al O Sc O O O O Sc O Al Al O Sc O O O O Sc O Al Al O Sc O O O O Sc O Al Al O Sc O O", "substrate_atoms": 105, "positions_from_the_learned_potential_A": [[-1.99, 7.1, 6.51], [-3.97, 5.69, 7.57], [-1.98, 8.31, 7.76], [-3.98, 8.7, 7.67], [-1.99, 7.2, 9.18], [-5.96, 4.43, 9.06], [-3.97, 8.54, 10.56], [-5.95, 5.6, 10.5], [-3.97, 5.75, 10.51], [-5.96, 4.35, 11.92], [-1.99, 7.2, 11.97], [-3.97, 5.69, 13.36], [-1.99, 8.47, 13.36], [-3.97, 8.6, 13.36], [-1.99, 7.2, 14.75], [-5.96, 4.35, 14.8], [-3.97, 8.53, 16.19], [-5.96, 5.62, 16.19], [-3.97, 5.76, 16.19], [-5.96, 4.35, 17.59], [-1.99, 7.2, 17.64], [-3.97, 5.69, 19.03], [-1.99, 8.47, 19.03], [-3.97, 8.6, 19.03], [-1.99, 7.21, 20.4], [-5.97, 4.35, 20.49], [-3.94, 8.53, 21.8], [-5.9, 5.59, 21.88], [-4.02, 5.77, 21.86], [-5.99, 4.41, 23.31], [-2.0, 7.19, 23.23], [-3.98, 5.67, 24.76], [-1.93, 8.33, 24.66], [-4.02, 8.65, 24.53], [-1.98, 7.06, 25.92], [-5.96, 7.1, 6.51], [0.0, 0.01, 7.57], [-5.95, 8.31, 7.76], [-0.0, 3.01, 7.67], [-5.96, 7.2, 9.18], [1.98, 4.43, 9.06], [0.0, 2.85, 10.56], [1.99, 5.6, 10.5], [-0.0, 0.06, 10.51], [1.99, 4.35, 11.92], [-5.96, 7.2, 11.97], [0.0, 0.01, 13.36], [-5.96, 8.47, 13.36], [0.0, 2.92, 13.36], [-5.96, 7.2, 14.75], [1.99, 4.35, 14.8], [0.0, 2.85, 16.19], [1.99, 5.62, 16.19], [0.0, 0.08, 16.19], [1.99, 4.35, 17.59], [-5.96, 7.2, 17.64], [0.0, 0.01, 19.03], [-5.96, 8.47, 19.03], [0.0, 2.92, 19.03], [-5.97, 7.22, 20.4], [1.99, 4.37, 20.53], [-0.03, 2.86, 21.86], [2.05, 5.66, 21.89], [-0.04, 0.08, 21.89], [1.97, 4.4, 23.34], [-6.01, 7.17, 23.25], [-7.87, 5.7, 24.85], [-5.86, 8.48, 24.46], [-0.04, 3.04, 24.62], [-6.14, 7.58, 26.02], [1.98, 7.1, 6.51], [0.0, 5.69, 7.57], [-1.98, 2.63, 7.76], [-3.98, 3.01, 7.67], [-1.99, 1.51, 9.18], [-1.99, 4.43, 9.06], [-3.97, 2.85, 10.56], [-1.98, 5.6, 10.5], [-0.0, 5.75, 10.51], [-1.99, 4.35, 11.92], [-1.99, 1.51, 11.97], [0.0, 5.69, 13.36], [-1.99, 2.78, 13.36], [-3.97, 2.92, 13.36], [-1.99, 1.51, 14.75], [-1.99, 4.35, 14.8], [-3.97, 2.85, 16.19], [-1.99, 5.62, 16.19], [-0.0, 5.76, 16.19], [-1.99, 4.35, 17.59], [-1.99, 1.51, 17.64], [0.0, 5.69, 19.03], [-1.99, 2.78, 19.03], [-3.97, 2.92, 19.03], [-1.98, 1.53, 20.45], [-1.99, 4.35, 20.44], [-3.92, 2.85, 21.9], [-1.94, 5.6, 21.86], [-0.02, 5.77, 21.85], [-2.01, 4.38, 23.19], [-1.96, 1.48, 23.5], [0.01, 5.77, 24.64], [-1.82, 2.88, 24.93], [-4.07, 2.93, 24.69], [-2.07, 4.44, 25.9], [-0.98, 6.16, 44.69], [-2.78, 3.59, 44.68], [0.63, 7.34, 44.12], [0.29, 3.31, 44.19], [-0.12, 1.61, 43.73], [1.75, 4.27, 43.73], [-1.0, 8.5, 43.81], [-1.25, 4.43, 43.62], [0.74, 5.61, 42.82], [-1.71, 2.11, 42.81], [-1.75, 6.41, 42.14], [-3.29, 4.21, 42.13], [2.6, 5.93, 41.59], [-0.77, 4.07, 41.45], [-2.24, 3.01, 41.19], [-0.27, 5.82, 41.19], [0.25, 7.59, 41.01], [-3.18, 5.79, 40.76], [1.2, 5.31, 40.15], [-1.26, 1.78, 40.15], [-1.25, 6.05, 39.55], [-2.76, 3.87, 39.55], [0.79, 7.21, 38.93], [0.24, 3.34, 38.76], [-0.27, 1.58, 38.53], [1.71, 4.42, 38.53], [-0.79, 8.35, 38.3], [-1.34, 4.48, 38.13], [0.71, 5.64, 37.51], [-1.75, 2.13, 37.51], [-1.75, 6.4, 36.9], [-3.26, 4.22, 36.89], [2.63, 5.9, 36.28], [-0.79, 4.09, 36.1], [-2.26, 3.0, 35.88], [-0.27, 5.84, 35.88], [0.24, 7.6, 35.65], [-3.18, 5.79, 35.47], [1.21, 5.29, 34.85], [-1.25, 1.78, 34.86], [-1.25, 6.05, 34.24], [-2.76, 3.87, 34.24], [0.79, 7.21, 33.62], [0.24, 3.34, 33.45], [-0.27, 1.58, 33.22], [1.71, 4.42, 33.22], [-0.79, 8.35, 32.99], [-1.34, 4.48, 32.82], [0.71, 5.64, 32.2], [-1.75, 2.13, 32.2], [-1.74, 6.39, 31.59], [-3.25, 4.24, 31.57], [2.64, 5.9, 31.0], [-0.8, 4.09, 30.75], [-2.28, 3.01, 30.56], [-0.27, 5.86, 30.58], [0.24, 7.61, 30.34], [-3.13, 5.84, 30.13], [1.21, 5.29, 29.63], [-1.29, 1.76, 29.53], [-1.23, 6.1, 28.9], [-2.75, 3.84, 28.9], [0.72, 7.21, 28.26], [0.34, 3.22, 28.07], [-0.36, 1.51, 27.98], [1.72, 4.52, 28.07], [-0.74, 8.37, 27.69], [-1.2, 4.46, 27.65], [0.6, 5.51, 27.08], [-1.64, 2.03, 26.7], [-4.96, 9.0, 44.69], [-6.75, 6.44, 44.68], [-3.34, 10.18, 44.12], [-3.68, 6.15, 44.19], [-4.09, 4.45, 43.73], [-2.23, 7.11, 43.73], [2.97, 5.66, 43.81], [-5.22, 7.27, 43.62], [-3.23, 8.45, 42.82], [-5.68, 4.95, 42.81], [2.22, 3.57, 42.14], [0.68, 1.37, 42.13], [-1.37, 8.77, 41.59], [-4.75, 6.91, 41.45], [-6.21, 5.85, 41.19], [-4.25, 8.66, 41.19], [-3.72, 10.44, 41.01], [0.79, 2.95, 40.76], [-2.77, 8.15, 40.15], [-5.23, 4.62, 40.15], [-5.22, 8.89, 39.55], [-6.74, 6.71, 39.55], [-3.18, 10.05, 38.93], [-3.73, 6.18, 38.76], [-4.24, 4.42, 38.53], [-2.26, 7.26, 38.53], [3.18, 5.51, 38.3], [-5.31, 7.32, 38.13], [-3.27, 8.48, 37.51], [-5.72, 4.97, 37.51], [2.22, 3.55, 36.9], [0.71, 1.38, 36.89], [-1.34, 8.74, 36.28], [-4.76, 6.93, 36.1], [-6.23, 5.84, 35.88], [-4.24, 8.68, 35.88], [-3.73, 10.44, 35.65], [0.79, 2.94, 35.47], [-2.77, 8.13, 34.85], [-5.22, 4.62, 34.86], [-5.22, 8.89, 34.24], [-6.74, 6.71, 34.24], [-3.18, 10.05, 33.62], [-3.73, 6.18, 33.45], [-4.24, 4.42, 33.22], [-2.26, 7.26, 33.22], [3.18, 5.51, 32.99], [-5.31, 7.32, 32.82], [-3.27, 8.48, 32.2], [-5.72, 4.97, 32.2], [2.22, 3.54, 31.62], [0.69, 1.37, 31.59], [-1.34, 8.73, 30.98], [-4.77, 6.93, 30.76], [-6.24, 5.83, 30.58], [-4.24, 8.7, 30.58], [-3.73, 10.44, 30.35], [0.8, 2.92, 30.18], [-2.76, 8.09, 29.6], [-5.19, 4.64, 29.6], [-5.31, 8.91, 29.02], [-6.78, 6.69, 28.94], [-3.15, 10.06, 28.28], [-3.55, 6.05, 27.99], [-4.33, 4.38, 28.01], [-2.26, 7.39, 27.77], [3.23, 5.44, 27.56], [-5.18, 7.26, 27.71], [-3.58, 8.5, 27.18], [-5.66, 5.06, 26.96]], "relaxed_positions_A": [[-1.99, 7.1, 6.51], [-3.97, 5.69, 7.57], [-1.98, 8.31, 7.76], [-3.98, 8.7, 7.67], [-1.99, 7.2, 9.18], [-5.96, 4.43, 9.06], [-3.97, 8.54, 10.56], [-5.95, 5.6, 10.5], [-3.97, 5.75, 10.51], [-5.96, 4.35, 11.92], [-1.99, 7.2, 11.97], [-3.97, 5.69, 13.36], [-1.99, 8.47, 13.36], [-3.97, 8.6, 13.36], [-1.99, 7.2, 14.75], [-5.96, 4.35, 14.8], [-3.97, 8.53, 16.19], [-5.96, 5.62, 16.19], [-3.97, 5.76, 16.19], [-5.96, 4.35, 17.59], [-1.99, 7.2, 17.64], [-3.97, 5.69, 19.03], [-1.99, 8.47, 19.03], [-3.97, 8.6, 19.03], [-1.99, 7.21, 20.4], [-5.97, 4.34, 20.49], [-3.94, 8.54, 21.8], [-5.91, 5.59, 21.87], [-4.02, 5.76, 21.85], [-5.99, 4.41, 23.32], [-2.01, 7.19, 23.23], [-3.98, 5.67, 24.76], [-1.94, 8.33, 24.66], [-4.03, 8.65, 24.53], [-1.97, 7.05, 25.92], [-5.96, 7.1, 6.51], [0.0, 0.01, 7.57], [-5.95, 8.31, 7.76], [-0.0, 3.01, 7.67], [-5.96, 7.2, 9.18], [1.98, 4.43, 9.06], [0.0, 2.85, 10.56], [1.99, 5.6, 10.5], [-0.0, 0.06, 10.51], [1.99, 4.35, 11.92], [-5.96, 7.2, 11.97], [0.0, 0.01, 13.36], [-5.96, 8.47, 13.36], [0.0, 2.92, 13.36], [-5.96, 7.2, 14.75], [1.99, 4.35, 14.8], [0.0, 2.85, 16.19], [1.99, 5.62, 16.19], [0.0, 0.08, 16.19], [1.99, 4.35, 17.59], [-5.96, 7.2, 17.64], [0.0, 0.01, 19.03], [-5.96, 8.47, 19.03], [0.0, 2.92, 19.03], [-5.97, 7.21, 20.41], [1.99, 4.37, 20.52], [-0.03, 2.87, 21.85], [2.05, 5.67, 21.88], [-0.04, 0.08, 21.88], [1.97, 4.4, 23.34], [-6.0, 7.16, 23.25], [-7.86, 5.71, 24.84], [-5.87, 8.48, 24.46], [-0.04, 3.03, 24.6], [-6.16, 7.6, 26.03], [1.98, 7.1, 6.51], [0.0, 5.69, 7.57], [-1.98, 2.63, 7.76], [-3.98, 3.01, 7.67], [-1.99, 1.51, 9.18], [-1.99, 4.43, 9.06], [-3.97, 2.85, 10.56], [-1.98, 5.6, 10.5], [-0.0, 5.75, 10.51], [-1.99, 4.35, 11.92], [-1.99, 1.51, 11.97], [0.0, 5.69, 13.36], [-1.99, 2.78, 13.36], [-3.97, 2.92, 13.36], [-1.99, 1.51, 14.75], [-1.99, 4.35, 14.8], [-3.97, 2.85, 16.19], [-1.99, 5.62, 16.19], [0.0, 5.76, 16.19], [-1.99, 4.35, 17.59], [-1.99, 1.51, 17.64], [0.0, 5.69, 19.03], [-1.99, 2.78, 19.03], [-3.97, 2.92, 19.03], [-1.98, 1.52, 20.46], [-1.99, 4.35, 20.43], [-3.93, 2.85, 21.91], [-1.94, 5.61, 21.85], [-0.02, 5.77, 21.84], [-2.01, 4.37, 23.19], [-1.96, 1.47, 23.48], [-0.0, 5.77, 24.63], [-1.83, 2.88, 24.91], [-4.07, 2.92, 24.68], [-2.08, 4.44, 25.88], [-0.98, 6.16, 44.7], [-2.77, 3.6, 44.7], [0.64, 7.34, 44.14], [0.3, 3.31, 44.21], [-0.11, 1.61, 43.75], [1.75, 4.27, 43.75], [-1.0, 8.5, 43.83], [-1.24, 4.43, 43.63], [0.75, 5.61, 42.83], [-1.7, 2.11, 42.83], [-1.74, 6.42, 42.15], [-3.28, 4.21, 42.15], [2.6, 5.93, 41.6], [-0.77, 4.08, 41.46], [-2.23, 3.01, 41.21], [-0.27, 5.82, 41.21], [0.26, 7.6, 41.02], [-3.18, 5.79, 40.77], [1.21, 5.31, 40.17], [-1.25, 1.78, 40.17], [-1.25, 6.05, 39.57], [-2.76, 3.87, 39.57], [0.8, 7.21, 38.95], [0.25, 3.34, 38.78], [-0.27, 1.58, 38.55], [1.72, 4.43, 38.55], [-0.78, 8.35, 38.32], [-1.33, 4.48, 38.14], [0.71, 5.64, 37.53], [-1.74, 2.14, 37.53], [-1.75, 6.4, 36.91], [-3.26, 4.22, 36.91], [2.64, 5.9, 36.3], [-0.78, 4.09, 36.12], [-2.25, 3.0, 35.89], [-0.27, 5.85, 35.89], [0.25, 7.6, 35.67], [-3.17, 5.79, 35.49], [1.21, 5.29, 34.87], [-1.25, 1.78, 34.87], [-1.25, 6.05, 34.26], [-2.76, 3.87, 34.26], [0.8, 7.21, 33.64], [0.25, 3.34, 33.47], [-0.27, 1.58, 33.24], [1.72, 4.43, 33.24], [-0.78, 8.35, 33.01], [-1.33, 4.48, 32.83], [0.71, 5.64, 32.22], [-1.74, 2.14, 32.22], [-1.73, 6.4, 31.6], [-3.25, 4.25, 31.59], [2.65, 5.91, 31.02], [-0.79, 4.09, 30.77], [-2.27, 3.01, 30.57], [-0.26, 5.87, 30.59], [0.25, 7.61, 30.35], [-3.12, 5.84, 30.13], [1.22, 5.29, 29.64], [-1.28, 1.76, 29.54], [-1.22, 6.1, 28.91], [-2.74, 3.84, 28.9], [0.73, 7.22, 28.26], [0.34, 3.22, 28.09], [-0.35, 1.52, 27.99], [1.73, 4.52, 28.08], [-0.74, 8.38, 27.7], [-1.2, 4.45, 27.63], [0.6, 5.51, 27.08], [-1.62, 2.05, 26.71], [-4.95, 9.0, 44.7], [-6.75, 6.44, 44.7], [-3.34, 10.19, 44.14], [-3.67, 6.15, 44.21], [-4.08, 4.45, 43.75], [-2.22, 7.11, 43.75], [2.98, 5.66, 43.83], [-5.21, 7.27, 43.63], [-3.23, 8.46, 42.83], [-5.67, 4.95, 42.83], [2.23, 3.58, 42.15], [0.69, 1.37, 42.15], [-1.37, 8.77, 41.6], [-4.74, 6.92, 41.46], [-6.2, 5.86, 41.21], [-4.24, 8.66, 41.21], [-3.71, 10.44, 41.02], [0.8, 2.95, 40.77], [-2.76, 8.15, 40.17], [-5.23, 4.63, 40.17], [-5.22, 8.89, 39.57], [-6.73, 6.71, 39.57], [-3.17, 10.05, 38.95], [-3.72, 6.18, 38.78], [-4.24, 4.42, 38.55], [-2.25, 7.27, 38.55], [3.19, 5.51, 38.32], [-5.3, 7.33, 38.14], [-3.26, 8.48, 37.53], [-5.72, 4.98, 37.53], [2.23, 3.56, 36.91], [0.71, 1.38, 36.91], [-1.33, 8.75, 36.3], [-4.75, 6.93, 36.12], [-6.22, 5.85, 35.89], [-4.24, 8.69, 35.89], [-3.72, 10.45, 35.67], [0.8, 2.95, 35.49], [-2.76, 8.14, 34.87], [-5.22, 4.63, 34.87], [-5.22, 8.89, 34.26], [-6.73, 6.71, 34.26], [-3.17, 10.05, 33.64], [-3.72, 6.18, 33.47], [-4.24, 4.42, 33.24], [-2.25, 7.27, 33.24], [3.19, 5.51, 33.01], [-5.3, 7.33, 32.83], [-3.26, 8.48, 32.22], [-5.72, 4.98, 32.22], [2.23, 3.54, 31.63], [0.7, 1.38, 31.6], [-1.34, 8.73, 30.99], [-4.76, 6.93, 30.78], [-6.23, 5.83, 30.6], [-4.23, 8.7, 30.59], [-3.73, 10.44, 30.36], [0.81, 2.92, 30.19], [-2.76, 8.09, 29.61], [-5.18, 4.64, 29.61], [-5.3, 8.91, 29.04], [-6.78, 6.69, 28.95], [-3.14, 10.06, 28.29], [-3.54, 6.05, 27.99], [-4.32, 4.39, 28.02], [-2.25, 7.39, 27.76], [3.23, 5.45, 27.56], [-5.17, 7.26, 27.7], [-3.57, 8.5, 27.18], [-5.65, 5.07, 26.96]], "largest_force_eV_per_A": 0.009}, "notes_on_the_results": {"warnings": ["BaTiO₃'s bare levels, and so the dipole, are those of its partly filled plane, and may be far from a real surface's. So may the line-up, where the crystals hardly bond.", "The joined cell has rearranged, moving an atom of O in BaTiO₃ by 2.9 Å, and another search could end elsewhere."]}, "run_times": ["structure search with the learned potential PET-MAD and D3 (245 atoms): 1,170 s on 16 vCPUs (AMD EPYC).", "r²SCAN+rVV10 potentials and edges of a bulk crystal in our DFT code, 2 runs (5 to 20 atoms): 5 to 17 s each on 16 vCPUs (AMD EPYC, Intel Xeon).", "HSE06 band edges of a bulk crystal in our DFT code, 2 runs (5 to 20 atoms): 11 to 19 s each on 16 vCPUs (AMD EPYC, Intel Xeon).", "r²SCAN+rVV10 relaxation of a slab in our DFT code, 3 runs (105 to 245 atoms): 51 to 680 s each on 16 vCPUs (AMD EPYC).", "r²SCAN+rVV10 single point of a slab in our DFT code, 3 runs (105 to 245 atoms): 66 to 293 s each on 16 vCPUs (AMD EPYC)."]}